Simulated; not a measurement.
{"formula": "Fr2LiIr(CN)6", "space_group": "Fm-3m", "property": "effective masses", "method": {"name": "r²SCAN without spin–orbit coupling or phonons, as the bare bands' conductivity masses, averaged over each edge's carriers at 300 K", "program": "The DFT code and BoltzTraP2 26.3.1", "known_error": "We have no test on the edges of a gap that may lie between d levels, whose masses depend strongly on the functional."}, "notes": ["The distance to the next band is the least at one k-point, among the states within 0.1 eV of the edge.", "Spin–orbit coupling on its heavy atoms can change the masses markedly.", "The remaining notes are on the crystal's structure and ground state.", "Nearly all the compounds of Fr from which the hull is built are copies of like elements' compounds, so a missing competing phase is likelier than usual.", "The gap in r²SCAN is typically 20 to 30% too narrow, by our tests.", "With spin–orbit coupling a gap in r²SCAN is usually too narrow, so it needn't be nearer the real one than the gap without."], "values": {"electron_mass_mₑ": 0.51, "electron_density_of_states_mass_mₑ": 0.5, "effective_density_of_conduction_states_at_300_K_per_cm3": 8.7e+18, "conduction_bottom_at": "Γ", "distance_to_the_next_conduction_band_eV": 0.17, "hole_mass_mₑ": 2.9, "hole_density_of_states_mass_mₑ": 12, "effective_density_of_valence_states_at_300_K_per_cm3": 1e+21, "valence_top_at": "X", "distance_to_the_next_valence_band_eV": 0.0}, "structure": {"cell": {"a": 10.749}, "sites": [["Fr", "8c", 0.25, 0.25, 0.25], ["Li", "4a", 0, 0, 0], ["Ir", "4b", 0.5, 0.5, 0.5], ["C", "24e", 0.3131, 0, 0], ["N", "24e", 0.205, 0, 0]], "relaxed_in": "r²SCAN", "starting_structure": "a guess, made by putting other elements into another crystal's structure, with its cell estimated from like compounds, by learned potentials and a fit to DFT's volumes"}, "ground_state": {"method": "r²SCAN", "program": "dft", "energy_above_hull_meV_per_atom": 0, "magnetic_order": "none"}, "notes_on_the_results": {"notes": ["Two bands meet at the valence top, to within 5 meV."]}, "run_times": {"this_property": ["r²SCAN single point with band energies, 3 runs (16 atoms, 3×3×3 k-mesh): from 10 s (bands at 1 k-point) to 16 s (bands at 16 k-points) on 4 vCPUs (Intel Xeon), summing to 41 s.", "r²SCAN single point with band energies, 4 runs (16 atoms, 3×3×3 k-mesh): from 17 s (bands at 95 k-points) to 44 s (bands at 320 k-points) on 16 vCPUs (Intel Xeon), summing to 1.9 min.", "BoltzTraP2, band interpolation and Boltzmann transport (16 atoms, 9 bands, 227 irreducible k-points): 9 s on 4 vCPUs (AMD EPYC).", "Together these used 34 vCPU-minutes."]}}